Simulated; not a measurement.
{"reaction": "HfH2I2 + SiH4 → HfH3I + SiH3I", "what": "Exchange of ligands in the gas: I on Hf changes places with H on the Si of SiH4.", "about": "One reaction of two uncharged molecules in the gas. The first is a precursor for atomic layer or chemical vapour deposition, a fragment of one or the product of its earlier exchanges, and the other a co-reactant, etchant, by-product or radical that it may meet. Such reactions run where doses overlap, and are only analogues of those on a surface. The reaction was listed by rule, so the same pair may react faster in another way, and its molecules may never have been made. Each is taken as a monomer, though some, such as BH3 and many of Al's, dimerise. Formulas show which atoms are joined, and no multiple bonds.", "method": {"program": "PySCF 2.15.1, in Gaussian basis sets with density fitting. Elements beyond Kr have scalar-relativistic core potentials, and lighter ones no relativity.", "search": "The learned potential OrbMol-v2 searched each molecule's shapes, conformers and spins. It sought the path from random guesses with the bonds half made, and by drawing the free molecules together, and followed each saddle down on both sides. Isomers of one complex are taken to interconvert freely.", "structures": "The lowest few forms of each molecule and the lowest path's saddles were relaxed in ωB97X-D3(BJ), in def2-TZVP with def2-SVP on C and H. So were that path's intermediates, and the reactants' complex and the deepest one where the potential binds them by over 34 kJ/mol, in one whole spin. That functional also gave the harmonic vibrations (by finite differences), the dipoles, the Mayer bond orders and the Hirshfeld charges, whose free atoms are spherical, spin-restricted Hartree–Fock ones.", "energies": "Single points on those structures in def2-TZVPD, with no counterpoise correction. ωB97M-V is the main method, and each molecule has the spin that is lowest in it. Open shells are unrestricted, and so is a singlet saddle, pair's complex or molecule with a partly filled d shell, where ωB97X-D3(BJ) finds that lower. Those states were tested for stability only in that functional, from which the others start. The d⁰ molecules of Cr, Ru and Os were tested too, unless a doubt says otherwise, but are taken as open shells only where all four functionals prefer that by 8 kJ/mol or more, since exact exchange favours it. Other singlet molecules are restricted and untested. r²SCAN has no exact exchange, and usually puts barriers too low. Spin–orbit coupling is left out, but for the levels of free O, OH and halogen atoms, which are from separate first-order PBE0 runs in our DFT code.", "CCSD(T)": "On restricted Hartree–Fock orbitals with a frozen core, in def2-TZVPP, plus MP2's change on going to def2-QZVPP. It isn't extrapolated to a complete basis. Transition metals' outer s and p shells, and the d shells of Ga to Br and In to I, are correlated in these valence bases with no counterpoise correction, which overbinds their saddles and complexes (by up to 26 kJ/mol, or 39%, in a few tests in MP2).", "thermal_terms": "Ideal gases at 1 bar, of rigid rotors with unscaled harmonic vibrations, each in one conformer. The entropy of modes under about 100 cm⁻¹ is damped by Grimme's formula. All the methods share these terms.", "rates": "Transition-state theory from the free reactants over each saddle, with Eckart's tunnelling. That is in series with their meeting, as hard spheres 5 Å across, and with the products' parting, by detailed balance with such a meeting (or for a single product, with its falling apart at kT/h). They're forward rates, in the limit of high pressure, with any complex in a steady state. An error of 10 kJ/mol changes one eightfold at 300 °C. The shared entropies' error can be tenfold too, and isn't in the spread."}, "known_errors": ["Against measurements on small molecules, ωB97M-V missed three of our five marks. Its reaction enthalpies are off by 7 kJ/mol on average (8%) in 27 cases with no transition metal, which passed, and by 20 (24%) in 14 with one, which missed. Its 16 rates of abstraction are off threefold on average, which passed. Its 12 other rates are off twentyfold, and their changes between like cases by 106%, which missed. The worst are its only two of transition metals: Ti(NMe2)4 with NH3 is ten million times too slow, for no known reason, and Fe(CO)4 with H2, which changes spin, 20,000 times too fast. Its 20 activation energies are off by 7 kJ/mol (42%), which missed. In that order CCSD(T), which lacks that Ti case, is off by 6%, 16%, elevenfold, eightfold and 21%. Four more cases have no calculated rate. Nearly all the rates are of silanes and germanes, and none is of Mo, W, Ru, Rh or Ir, nor of an exchange between centres, a silylation, an addition to an oxo or a transfer of O.", "In 47 random cases with a rate, most of them small, a separate search from other random starts gave one over ten times higher in 1 (2%), by 300,000 times, and over ten times lower in 2.", "DFT refines only the potential's lowest saddle for a stage, unless that fails. "], "molecules": {"HfH2I2": {"spin": "singlet", "reacting_bonds": ["Hf–I 2.65 Å, order 1.20"], "charges_e": ["Hf +0.55"], "dipole_D": 0.27, "symmetry_number": 2}, "SiH4": {"spin": "singlet", "reacting_bonds": ["Si–H 1.48 Å, order 0.96"], "charges_e": ["Si +0.29"], "dipole_D": 0.0, "symmetry_number": 12}, "HfH3I": {"spin": "singlet", "reacting_bonds": ["Hf–H 1.84 Å, order 0.97"], "charges_e": ["Hf +0.66"], "dipole_D": 0.13, "symmetry_number": 3}, "SiH3I": {"spin": "singlet", "reacting_bonds": ["Si–I 2.42 Å, order 1.14"], "charges_e": ["Si +0.28"], "dipole_D": 1.18, "symmetry_number": 3}}, "reaction_enthalpy_at_298_K_kJ_mol": {"ωB97M-V": 122.8, "PW6B95-D3(BJ)": 129.2, "PBE0-D3(BJ)": 125.6, "r²SCAN-D4": 130.6, "CCSD(T)": 135.1, "range": "12.3 kJ/mol, 10% of their mean size", "signs": "agree"}, "of_which_zero_point_kJ_mol": -2.7, "reaction_entropy_at_298_K_J_mol_K": 13.9, "ωB97M-V_reaction_free_energy_at_1_bar_kJ_mol": {"100 °C": 117.3, "200 °C": 115.3, "300 °C": 113.2, "400 °C": 110.9}, "paths": [{"whole_spin": "singlet", "tries": 216, "path": "The lowest that one search found. A lower one may exist.", "another_search": "Those tries were in two searches, and the other's path is 3.8 powers of ten slower at 300 °C in ωB97M-V.", "stages": [{"no_barrier": "On the potential the free products can fall together into the reactants' complex with no barrier. ωB97X-D3(BJ) single points at 22 places on that approach, from +1 to -185 kJ/mol over those molecules in their lowest spins, show none over 4 kJ/mol, though one between two of them wouldn't show, and that functional and basis tend to bind more than ωB97M-V does."}], "lowest_complexes_found": [{"what": "the reactants' complex", "enthalpy_over_the_free_reactants_at_298_K_kJ_mol": {"ωB97M-V": -34.4, "PW6B95-D3(BJ)": -44.1, "PBE0-D3(BJ)": -44.4, "r²SCAN-D4": -39.1, "range": "10.0 kJ/mol, 25% of their mean size", "signs": "agree"}, "entropy_at_298_K_J_mol_K": -146.2, "parting": ["Hf–I 2.66 Å, order 1.16", "Si–H 1.50 Å, order 0.76"], "forming": ["Hf–H 2.22 Å, order 0.16", "Si–I 4.77 Å, order 0.00"], "other_bonds_between_the_two": ["Hf–Si 2.81 Å, order 0.41", "Hf–H 2.22 Å, order 0.16"], "charge_on_the_first_reactants_atoms_e": -0.18}]}], "rates": {"caution": "Some of these results are doubtful; see the notes after them.", "no_saddle": "The methods enter only by the reaction's free energy, so their agreement says nothing of the rate's error.", "°C": [100, 200, 300, 400], "log10_rate_constant_cm3_per_molecule_and_s": {"ωB97M-V": [-26.1, -22.3, -19.9, -18.1], "PW6B95-D3(BJ)": [-27.0, -23.0, -20.5, -18.6], "PBE0-D3(BJ)": [-26.5, -22.6, -20.1, -18.4], "r²SCAN-D4": [-27.2, -23.2, -20.6, -18.8], "CCSD(T)": [-27.8, -23.7, -21.0, -19.1], "range": [1.7, 1.4, 1.1, 1.0]}, "ωB97M-V_log10_chance_per_collision": [-16.7, -13.0, -10.6, -8.9], "ωB97M-V_limited_at_300_°C_by": "the products' parting, so this is only a ceiling, and the need to line up can make the real rate far lower", "notes_on_the_results": {"caution": ["The other search's path has a saddle, whose enthalpy in ωB97M-V is +102 kJ/mol over the free reactants, and gives a log10 rate constant of -23.6 at 300 °C. The path here may go through as narrow a pass, whose entropy its ceiling leaves out, so the real rate may be as low as that."]}}, "doubts": ["Some of these results are doubtful; see the notes after them."], "notes_on_the_results": {"doubts": ["The other search's path has a saddle, whose enthalpy in ωB97M-V is +102 kJ/mol over the free reactants, and gives a log10 rate constant of -23.6 at 300 °C. The path here may go through as narrow a pass, whose entropy its ceiling leaves out, so the real rate may be as low as that."]}, "run_times": ["search over shapes, conformers and spins, with the learned potential OrbMol-v2, 4 runs (5 atoms): 13 to 18 s each on 4 vCPUs (AMD EPYC, Intel Xeon).", "ωB97X-D3(BJ) relaxations and vibrations, and single points in four functionals, in PySCF (5 atoms): 166 s on 8 vCPUs (AMD EPYC).", "ωB97X-D3(BJ) relaxations and vibrations, and single points in four functionals, in PySCF, 3 runs (5 atoms): 24 to 127 s each on 4 vCPUs (AMD EPYC, Intel Xeon).", "search for a reaction's path, with the learned potential OrbMol-v2, 2 runs (10 atoms): 238 to 270 s each on 16 vCPUs (AMD EPYC).", "ωB97X-D3(BJ) saddle search and vibrations, and single points in four functionals, in PySCF (10 atoms): 1,095 s on 8 vCPUs (AMD EPYC).", "ωB97X-D3(BJ) relaxation of a complex, its vibrations, and single points in four functionals, in PySCF, 2 runs (10 atoms): 497 to 556 s each on 8 vCPUs (AMD EPYC, Intel Xeon).", "CCSD(T) in a triple-zeta basis, and MP2 in that and a quadruple-zeta one, in PySCF (10 atoms): 812 s on 16 vCPUs (AMD EPYC).", "ωB97X-D3(BJ) single points along a path, in PySCF (10 atoms): 300 s on 8 vCPUs (Intel Xeon).", "CCSD(T) in a triple-zeta basis, and MP2 in that and a quadruple-zeta one, in PySCF (5 atoms): 219 s on 8 vCPUs (AMD EPYC).", "CCSD(T) in a triple-zeta basis, and MP2 in that and a quadruple-zeta one, in PySCF, 3 runs (5 atoms): 38 to 174 s each on 4 vCPUs (AMD EPYC, Intel Xeon)."]}